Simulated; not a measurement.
{"formula": "BaTi10S16", "space_group": "P-1", "property": "orbital make-up of the electronic states", "method": {"name": "r²SCAN, with Löwdin's projections of the states", "program": "our DFT code", "known_error": "In our tests on 61 crystals, our DFT code and VASP agreed within 0.05 eV on a centre and 1 point on a share nine times in ten, but another choice of orbitals often changes a share by 10 to 60% of itself, and typically moves a centre by 0.1 eV, or by 0.3 for an early metal's d and 0.7 for a metal's p."}, "notes": ["Our DFT code projects the states on free atoms' orbitals, made orthogonal by Löwdin's method, and our own script averages over energy, so counts and shares are approximate.", "A shell's centre is the mean energy of the middle 80% of its filled states, over all its element's atoms, and its marks are the means around their 10% and 90% points. Its count includes its share of the bonds, so a formally empty shell has one too.", "Energies are from the Fermi level, and states are counted down to −17 eV. A shell may have gaps between its marks, so its centre is a mean and needn't be a level. Weight in a distant band can pull a mark far out, and the centre too.", "Densities of states are of both spins, and are converged to about 5%, except beside narrow peaks and in dips. Those at the Fermi level are averaged over about 0.1 eV, so beside a steep edge they take in its tail.", "The rest of the states lies in shells that aren't named, such as most elements' outer s, or in no orbital, as between the atoms. Most metals' empty p shells aren't projected on, so their neighbours' counts and shares take in part of that weight.", "The empty d shell of Ba is projected on for the shares, and not for the counts.", "The d shell of Ba is wide enough to take in part of the neighbours' states, so its weight at the Fermi level can be too high.", "These states are calculated without spin–orbit coupling, which would split Ba 5p.", "The remaining notes are on the crystal's structure and ground state.", "Without a U, r²SCAN can turn an insulating sulfide or selenide with moments into a metal, as r²SCAN did GaV₄S₈ in our tests, though most such metals had no gap in HSE06 either.", "r²SCAN can give a metal moments that are too large, or that the real one lacks, and can choose the wrong order."], "caution": "The crystal's structure or ground state is in some doubt; see the notes after the results.", "structure": {"cell": {"a": 6.866, "b": 9.052, "c": 9.523, "alpha": 99.36, "beta": 111.12, "gamma": 100.95}, "sites": [["Ba", "1a", 0, 0, 0], ["Ti", "1b", 0, 0, 0.5], ["Ti", "1f", 0.5, 0, 0.5], ["Ti", "2i", 0.0291, 0.4155, 0.851], ["Ti", "2i", 0.1724, 0.6727, 0.5089], ["Ti", "2i", 0.3264, 0.3255, 0.4913], ["Ti", "2i", 0.4714, 0.588, 0.1491], ["S", "2i", 0.0431, 0.8248, 0.674], ["S", "2i", 0.1299, 0.8477, 0.336], ["S", "2i", 0.1705, 0.6778, 0.0032], ["S", "2i", 0.205, 0.4831, 0.6683], ["S", "2i", 0.2954, 0.517, 0.3319], ["S", "2i", 0.329, 0.3244, 0.9976], ["S", "2i", 0.3694, 0.152, 0.6629], ["S", "2i", 0.4567, 0.1753, 0.3263]], "relaxed_in": "r²SCAN", "starting_structure": "a guess, made by putting other elements into another crystal's structure, and relaxing or resizing it with learned potentials"}, "values": {"filled_shells": {"Ba 5p": {"electrons_per_atom": 6.0, "centre_eV": -14.15, "lower_mark_eV": -14.5, "upper_mark_eV": -13.3}, "Ti 3d": {"electrons_per_atom": 2.8, "centre_eV": -3.09, "lower_mark_eV": null, "upper_mark_eV": -0.2}, "S 3p": {"electrons_per_atom": 4.7, "centre_eV": -4.11, "lower_mark_eV": -5.9, "upper_mark_eV": -2.5}}, "states_at_the_fermi_level_per_eV_per_atom": 0.38, "mean_states_per_eV_per_atom_in_ranges_from_the_fermi_level": {"−1.5 to 0 eV": 0.26, "−0.3 to 0 eV": 0.56, "0 to 0.3 eV": 0.47, "0 to 1.5 eV": 0.86}, "shares_at_the_fermi_level_percent": {"Ti 3d": 85, "S 3p": 10, "Ba 5d": 1, "the rest": 4}, "states_at_the_fermi_level_per_eV_per_atom_of_its_element": {"Ba 5d": 0.056, "Ti 3d": 0.86, "S 3p": 0.065}}, "ground_state": {"method": "r²SCAN", "program": "our DFT code", "energy_above_hull_meV_per_atom": 0, "magnetic_order": "antiferromagnetic", "kind_of_order_is_decided_in_this_method": false}, "notes_on_the_results": {"notes": ["Part of Ti 3d lies far down, among the s bands, which pull its lower mark down to −8.1 eV, so that isn't given as a value.", "Within 1.5 eV of the Fermi level the density of states, per eV and atom and averaged over about 0.1 eV, is highest (1.19) at +1.35 eV. Unaveraged, it is under 0.002, as in a gap or a very light band, from about −1.23 to −1.03 eV.", "The remaining notes are on the crystal's structure and ground state.", "The magnetic order is undecided, since the lowest states are too close to rank with confidence."]}, "run_times": {"this_property": ["Our DFT code, r²SCAN single point with density of states, 2 runs (54 atoms, 72 k-points, 300-point k-mesh for the density of states, spin-polarised): 28 to 35 min each on 16 vCPUs.", "Of these, the runs added for the analysis of the shells (methods run: r²SCAN) used 7.6 vCPU-hours.", "Of these, the runs added for the analysis of the Fermi level (methods run: r²SCAN) used 9.4 vCPU-hours.", "A calculation may also rest on runs that weren't added for it."]}}